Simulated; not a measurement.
{"material": "P6₃/mmc Tl(0001) on Fd-3m ZnGa₂O₄(111)", "family": "metals on semiconductors and insulators", "design": {"substrate": "ZnGa2O4", "film": "Tl", "fit": 1}, "method": "One abrupt interface between two stoichiometric slabs in vacuum, at 0 K, with the film strained to the substrate. Indices are on the axes of each space group's standard setting. Each crystal was relaxed beforehand in r²SCAN+rVV10 in VASP. The learned potential PET-MAD ranked its faces and endings, and with D3 chose the arrangement, and but for magnetic metals and some other magnets set the film's thinning and inner displacements and each slab's far face, which DFT holds as they are. r²SCAN+rVV10 in our DFT code (PAW, 480 eV, dipole correction) relaxed up to 6 Å on each side of the interface, and the same atoms of each slab alone, for up to three pairs of endings. The values are those of the pair with the highest work of separation less the cost of its two cuts, which is the potential's less what the bare slabs gain in DFT. Band edges are those of the unstrained bulk crystals in HSE06, plus any spin–orbit shift from r²SCAN in VASP, lined up by the atoms' potentials in each slab's middle, and followed to the interface along any field there.", "check_against_measurements": {"summary": "The barriers were compared with published measurements on 249 pairs, whatever face was measured and with a pair's two barriers related by its measured gap, and were 0.45 eV off for electrons and 0.53 for holes (root mean square), with the largest misses on wide gaps. Their differences between two substrates under one metal beat predicting none, though for electrons only narrowly without the gaps of over 5 eV, but those between two metals on one substrate didn't: they were 0.44 eV off against 0.38, though 70% of those measured at 0.2 eV or more had the right sign. The works were compared with those of 62 pairs, mostly from liquid drops on ceramics or glass and then raised by 28% (the median by which the solid metals' calculated surface energies exceed their liquids' measured surface tensions), and were 0.76 J/m² too high on average, most of all on nitrides, SiC and diamond, and their differences were worse than predicting none (1.04 against 0.54 J/m²). The dipole is unchecked. Where two metals' barriers were calculated to differ by 0.65 eV or more, the measured difference was typically a third of that, so a ranking of metals is the calculation's, and may not hold in real contacts. The 25 electron barriers that were calculated at 0.6 eV or less, with 1.5 eV or more for holes, were 0.5 eV too low on average. About a fifth of the library was added after this comparison: most of its magnets, ordered alloys and semimetals, every crystal of over 24 atoms, and those with Pr, Nd or a noble gas. Eleven electron barriers with those metals, seven of them Cr's, were then 0.77 eV off, or 0.43 without Cr on BN, which was 2.2 eV too low. Three more were stopped unfinished.", "properties": {"electron barrier": {"bar": "missed, with an error in a change of substrate of 0.63 eV, against a bar of 0.40 and 1.31 for predicting no change", "least_change_taken_as_resolved": "0.65 eV"}, "hole barrier": {"bar": "missed, with an error in a change of substrate of 0.80 eV, against a bar of 0.40 and 1.71 for predicting no change", "least_change_taken_as_resolved": "0.8 eV"}}, "failed": {"a barrier's change between two metals on one substrate": "an error of 0.44 eV, against a bar of 0.40 and 0.38 for predicting no change", "work of separation": "an error in a change of 1.04 J/m², against a bar of 0.45 and 0.54 for predicting no change"}}, "known_limit": "Against measurements of liquid metals on crystals with a gap, this method's works of separation did worse than predicting no change. They are those of ideal, clean faces, and can be many times the measured ones, above all on diamond, SiC and nitrides. Our DFT code often warns that a k-mesh, which is shifted off Γ, lacks the crystal's symmetry. For 107 bulk crystals with that warning, the HSE06 gaps were within 0.1 eV of VASP's. Its effect on the slabs is untested.", "warnings": ["Nothing tests how far the two crystals would react in time, or whether this interface could be grown. Other faces, endings or oxygen contents can give very different values."], "caution": "Some of these results are doubtful; see the notes after them.", "substrate": {"formula": "ZnGa2O4", "space_group": "Fd-3m", "lattice_lengths_A": [8.322, 8.322, 8.322], "face": "(111)", "cells_in_the_ending": 2, "outer_planes_before_relaxing": "Ga, Zn₂ at 0.6 Å, O₈ at 1.3 Å, Ga₆ at 2.4 Å", "on_the_relaxed_bare_face": "each element's outermost atom lies at a depth of 0.0 Å for Ga, 0.7 Å for Zn and 0.8 Å for O", "hse06_gap_eV": 4.42, "r2scan_rvv10_gap_without_spin_orbit_coupling_eV": 3.2, "spin_orbit_coupling_included": true, "bare_ionisation_energy_eV": 6.49, "bare_electron_affinity_eV": 2.07}, "film": {"formula": "Tl", "space_group": "P6_3/mmc", "lattice_lengths_A": [3.499, 3.499, 5.533], "face": "(0001)", "cells_in_the_ending": 1, "outer_planes_before_relaxing": "Tl, Tl at 2.8 Å", "note": "The lattice lengths are the unstrained crystal's, and the bare levels the strained film's.", "bare_work_function_eV": 3.71}, "fit": "6 cells of Tl(0001) on 2 of ZnGa₂O₄(111), with [1-100] along [1-10], in 60.0 Å² and 142 atoms; the film is strained by −2.9% and −2.9% in the plane and +3.5% along its normal", "values": {"electron_barrier_eV": 1.06, "hole_barrier_eV": 3.36, "work_of_separation_J_per_m2": 1.7, "shortest_distance_across_A": 2.46, "interface_dipole_eV": 0.58}, "standard_errors": {"electron_barrier_eV": 0.14, "hole_barrier_eV": 0.14, "interface_dipole_eV": 0.14}, "definitions": {"electron_barrier_eV": "The substrate's conduction edge less the Fermi level.", "hole_barrier_eV": "The Fermi level less the substrate's valence edge.", "work_of_separation_J_per_m2": "The energy to part the interface into two relaxed slabs, with the film still strained.", "shortest_distance_across_A": "The shortest distance between an atom of the substrate and one of the film.", "interface_dipole_eV": "How far joining raises the film's levels against the substrate's, from where a common vacuum level puts them.", "standard_errors": "Rough allowances for tied endings, a field in a slab, charge in r²SCAN's bands or a semimetal's gap on the k-mesh. They aren't statistical, and leave out the method's own error."}, "search": ["the learned potential PET-MAD, with D3's dispersion, relaxed 32 placings, and has a work of separation of 1.68 J/m² for this one", "ZnGa₂O₄(111) is made neutral by a partly filled outer plane, and ends, before relaxing and in 2 cells of its face, in Ga, Zn₂ at 0.6 Å, O₈ at 1.3 Å, Ga₆ at 2.4 Å", "Tl ends, before relaxing and in one cell of its face, in Tl, Tl at 2.8 Å"], "other_endings": [], "bonding": "shortest distance across 2.46 Å (Tl–O, the film's atom first); contacts within 1.17 times their covalent radii and 0.7 Å of both atoms' shortest: Tl–O 3.3 per nm² at 2.46 Å, Tl–Ga 1.7 per nm² at 2.63 Å, Tl–Zn 3.3 per nm² at 2.94–2.97 Å", "structure": {"cell_A": [[-2.942, 5.096, 0.0], [-8.827, -5.096, 0.0], [0.0, 0.0, 46.08]], "symbols": "Ga Zn Zn O O O O O O O O Ga Ga Ga Ga Ga Ga O O O O O O O O Zn Zn Ga Ga Zn Zn O O O O O O O O Ga Ga Ga Ga Ga Ga O O O O O O O O Zn Zn Ga Ga Zn Zn O O O O O O O O Ga Ga Ga Ga Ga Ga O O O O O O O O Zn Zn Ga Ga Zn Zn O O O O O O O O Ga Ga Ga Ga Ga Ga O O O O O O O O Zn Zn Ga Tl Tl Tl Tl Tl Tl Tl Tl Tl Tl Tl Tl Tl Tl Tl Tl Tl Tl Tl Tl Tl Tl Tl Tl Tl Tl Tl Tl Tl Tl", "substrate_atoms": 112, "positions_from_the_learned_potential_A": [[-5.89, 3.39, 6.91], [-8.92, 1.65, 7.61], [-2.86, 1.74, 7.64], [-7.44, -2.47, 7.93], [-7.25, 2.6, 7.77], [-8.8, -0.12, 7.93], [-4.54, 2.58, 7.76], [-10.18, -2.48, 7.97], [-2.98, -0.13, 7.75], [-0.04, -0.02, 8.06], [-5.85, 0.02, 8.08], [-4.49, -0.83, 9.1], [-4.32, 4.3, 9.13], [-5.91, 1.62, 9.1], [-10.25, -0.83, 8.92], [-7.38, -0.87, 8.9], [-8.79, -3.37, 8.92], [-2.94, -1.69, 9.95], [-8.81, -1.69, 10.06], [-7.22, 0.8, 10.23], [-10.45, 0.76, 10.2], [-5.86, -1.56, 10.23], [-1.37, 0.77, 10.24], [-4.5, 0.8, 10.21], [-2.96, 3.53, 10.24], [-5.93, -3.42, 10.86], [-2.9, 1.72, 10.9], [-8.79, -5.08, 11.44], [-5.92, -0.02, 11.46], [-5.88, 3.4, 12.04], [-8.84, -1.7, 11.99], [-4.55, -0.77, 12.71], [-1.34, -0.77, 12.71], [-5.88, 1.54, 12.71], [-10.43, -0.77, 12.71], [-7.22, -0.77, 12.71], [-8.83, -3.55, 12.71], [-8.83, 1.7, 12.82], [-2.94, 1.7, 12.82], [-1.47, 0.85, 13.86], [-7.36, -4.25, 13.86], [-2.94, 3.4, 13.86], [-7.36, 0.85, 13.86], [-4.41, 0.85, 13.86], [-5.88, -1.7, 13.86], [-8.83, -5.1, 14.9], [-5.88, 0.0, 14.9], [-4.28, 2.47, 15.01], [-4.55, -2.63, 15.01], [-2.94, 0.16, 15.01], [-7.22, -2.63, 15.01], [-1.61, 2.47, 15.01], [-8.83, 0.16, 15.01], [-5.88, 3.4, 15.66], [-8.83, -1.7, 15.66], [-5.88, -3.4, 16.26], [-2.94, 1.7, 16.26], [-8.83, -5.1, 16.86], [-5.88, 0.0, 16.86], [-1.61, 0.93, 17.52], [-7.22, -4.17, 17.52], [-2.94, 3.24, 17.52], [-7.49, 0.93, 17.52], [-4.28, 0.93, 17.52], [-5.88, -1.85, 17.52], [-5.88, 3.4, 17.63], [-8.83, -1.7, 17.63], [-7.36, -2.55, 18.67], [-4.41, -2.55, 18.67], [-8.83, 0.0, 18.67], [-4.41, 2.55, 18.67], [-1.47, 2.55, 18.67], [-2.94, -0.0, 18.67], [-5.88, -3.4, 19.7], [-2.94, 1.7, 19.7], [-10.16, -0.93, 19.81], [-1.61, -0.93, 19.81], [-8.83, -3.24, 19.81], [-4.28, -0.93, 19.81], [-7.49, -0.93, 19.81], [-5.88, 1.85, 19.81], [-11.77, 0.0, 20.47], [-5.89, -0.0, 20.44], [-2.93, -1.69, 21.05], [-8.85, -1.71, 21.06], [-8.85, 1.69, 21.63], [-2.92, 1.71, 21.64], [-7.49, -2.48, 22.32], [-4.29, -2.48, 22.31], [-8.83, -0.15, 22.32], [-4.54, 2.63, 22.32], [-10.16, -2.47, 22.34], [-2.94, -0.15, 22.33], [-11.77, 0.0, 22.45], [-5.88, -0.0, 22.44], [-4.39, -0.86, 23.42], [-4.4, 4.25, 23.51], [-5.88, 1.72, 23.41], [-10.3, -0.84, 23.51], [-7.38, -0.87, 23.4], [-8.83, -3.41, 23.51], [-5.9, 3.38, 24.48], [-8.8, -1.69, 24.5], [-7.22, 0.78, 24.6], [-7.45, -4.3, 24.59], [-5.88, -1.53, 24.62], [-1.35, 0.77, 24.61], [-4.57, 0.76, 24.62], [-2.95, 3.53, 24.6], [-5.89, -3.39, 25.07], [-2.94, 1.7, 24.92], [-5.92, 0.01, 25.78], [-5.61, -0.08, 39.17], [-4.63, 1.61, 36.31], [-5.61, -0.08, 33.45], [-4.55, 1.74, 30.74], [-5.35, -0.08, 28.36], [-8.55, -1.78, 39.17], [-7.57, -0.08, 36.31], [-8.55, -1.78, 33.45], [-7.62, -0.17, 30.62], [-8.61, -1.67, 26.9], [-8.55, 1.62, 39.17], [-4.63, -1.78, 36.31], [-8.55, 1.62, 33.45], [-4.59, -1.96, 30.72], [-8.59, 1.61, 27.95], [-2.66, 1.62, 39.17], [-10.51, -1.78, 36.31], [-2.67, 1.62, 33.45], [-10.51, -1.63, 30.47], [-2.7, 1.82, 27.89], [-11.49, -0.08, 39.17], [-7.57, -3.48, 36.31], [-11.49, -0.08, 33.45], [-7.76, -3.46, 30.4], [-11.71, 0.01, 26.51], [-5.61, 3.32, 39.17], [-1.68, -0.08, 36.31], [-5.61, 3.32, 33.45], [-1.72, -0.11, 30.37], [-5.73, 3.28, 26.93]], "relaxed_positions_A": [[-5.89, 3.39, 6.91], [-8.92, 1.65, 7.61], [-2.86, 1.74, 7.64], [-7.44, -2.47, 7.93], [-7.25, 2.6, 7.77], [-8.8, -0.12, 7.93], [-4.54, 2.58, 7.76], [-10.18, -2.48, 7.97], [-2.98, -0.13, 7.75], [-0.04, -0.02, 8.06], [-5.85, 0.02, 8.08], [-4.49, -0.83, 9.1], [-4.32, 4.3, 9.13], [-5.91, 1.62, 9.1], [-10.25, -0.83, 8.92], [-7.38, -0.87, 8.9], [-8.79, -3.37, 8.92], [-2.94, -1.69, 9.95], [-8.81, -1.69, 10.06], [-7.22, 0.8, 10.23], [-10.45, 0.76, 10.2], [-5.86, -1.56, 10.23], [-1.37, 0.77, 10.24], [-4.5, 0.8, 10.21], [-2.96, 3.53, 10.24], [-5.93, -3.42, 10.86], [-2.9, 1.72, 10.9], [-8.79, -5.08, 11.44], [-5.92, -0.02, 11.46], [-5.88, 3.4, 12.04], [-8.84, -1.7, 11.99], [-4.55, -0.77, 12.71], [-1.34, -0.77, 12.71], [-5.88, 1.54, 12.71], [-10.43, -0.77, 12.71], [-7.22, -0.77, 12.71], [-8.83, -3.55, 12.71], [-8.83, 1.7, 12.82], [-2.94, 1.7, 12.82], [-1.47, 0.85, 13.86], [-7.36, -4.25, 13.86], [-2.94, 3.4, 13.86], [-7.36, 0.85, 13.86], [-4.41, 0.85, 13.86], [-5.88, -1.7, 13.86], [-8.83, -5.1, 14.9], [-5.88, 0.0, 14.9], [-4.28, 2.47, 15.01], [-4.55, -2.63, 15.01], [-2.94, 0.16, 15.01], [-7.22, -2.63, 15.01], [-1.61, 2.47, 15.01], [-8.83, 0.16, 15.01], [-5.88, 3.4, 15.66], [-8.83, -1.7, 15.66], [-5.88, -3.4, 16.26], [-2.94, 1.7, 16.26], [-8.83, -5.1, 16.86], [-5.88, 0.0, 16.86], [-1.61, 0.93, 17.52], [-7.22, -4.17, 17.52], [-2.94, 3.24, 17.52], [-7.49, 0.93, 17.52], [-4.28, 0.93, 17.52], [-5.88, -1.85, 17.52], [-5.88, 3.4, 17.63], [-8.83, -1.7, 17.63], [-7.36, -2.55, 18.67], [-4.41, -2.55, 18.67], [-8.83, 0.0, 18.67], [-4.41, 2.55, 18.67], [-1.47, 2.55, 18.67], [-2.94, 0.0, 18.67], [-5.88, -3.4, 19.7], [-2.94, 1.7, 19.7], [-10.16, -0.93, 19.81], [-1.61, -0.93, 19.81], [-8.83, -3.24, 19.81], [-4.28, -0.93, 19.81], [-7.49, -0.93, 19.81], [-5.88, 1.85, 19.81], [-11.77, 0.0, 20.48], [-5.89, -0.0, 20.44], [-2.93, -1.69, 21.05], [-8.84, -1.71, 21.06], [-8.85, 1.69, 21.64], [-2.92, 1.71, 21.65], [-7.49, -2.47, 22.32], [-4.29, -2.47, 22.3], [-8.83, -0.15, 22.32], [-4.54, 2.63, 22.31], [-10.16, -2.47, 22.34], [-2.94, -0.15, 22.32], [-11.77, 0.0, 22.45], [-5.89, 0.0, 22.44], [-4.39, -0.86, 23.42], [-4.4, 4.26, 23.51], [-5.88, 1.73, 23.41], [-10.3, -0.84, 23.51], [-7.38, -0.86, 23.42], [-8.83, -3.4, 23.51], [-5.9, 3.39, 24.48], [-8.8, -1.68, 24.5], [-7.21, 0.78, 24.6], [-7.44, -4.3, 24.59], [-5.88, -1.52, 24.62], [-1.35, 0.78, 24.61], [-4.57, 0.77, 24.6], [-2.94, 3.53, 24.6], [-5.88, -3.38, 25.06], [-2.94, 1.7, 24.95], [-5.9, 0.02, 25.79], [-5.65, 0.02, 39.18], [-4.67, 1.72, 36.32], [-5.65, 0.02, 33.46], [-4.54, 1.67, 30.8], [-5.4, -0.1, 28.37], [-8.59, -1.68, 39.18], [-7.61, 0.02, 36.32], [-8.59, -1.67, 33.46], [-7.61, -0.16, 30.63], [-8.64, -1.68, 26.96], [-8.59, 1.72, 39.18], [-4.67, -1.68, 36.32], [-8.59, 1.72, 33.46], [-4.57, -1.92, 30.74], [-8.64, 1.6, 27.99], [-2.71, 1.72, 39.18], [-10.55, -1.68, 36.32], [-2.71, 1.72, 33.46], [-10.45, -1.77, 30.54], [-2.78, 1.85, 27.91], [-11.53, 0.02, 39.18], [-7.61, -3.38, 36.32], [-11.54, 0.02, 33.46], [-7.73, -3.59, 30.47], [-11.72, 0.01, 26.5], [-5.65, 3.42, 39.18], [-1.73, 0.02, 36.32], [-5.65, 3.42, 33.46], [-1.66, -0.22, 30.16], [-5.78, 3.28, 26.94]], "largest_force_eV_per_A": 0.048}, "notes_on_the_results": {"warnings": ["The slab of ZnGa₂O₄ carries a field, by which its levels are put 0.95 eV lower at the interface than in its middle. The values are less sure for that.", "Alone, the slab of ZnGa₂O₄ has states deep in its gap, as a face that isn't fully reconstructed does. Its bare levels, the dipole and the work may therefore be far from a real surface's, and so may the line-up where the crystals hardly bond.", "The joined cell has rearranged, moving an atom of Tl in Tl by 1.2 Å, and another search could end elsewhere."]}, "run_times": ["structure search with the learned potential PET-MAD and D3 (142 atoms): 694 s on 16 vCPUs (AMD EPYC).", "r²SCAN+rVV10 potentials and edges of a bulk crystal in our DFT code (14 atoms): 4 s on 16 vCPUs (AMD EPYC).", "HSE06 band edges of a bulk crystal in our DFT code (14 atoms): 18 s on 16 vCPUs (Intel Xeon).", "r²SCAN+rVV10 relaxation of a slab in our DFT code, 3 runs (30 to 142 atoms): 55 to 479 s each on 16 vCPUs (Intel Xeon).", "r²SCAN+rVV10 single point of a slab in our DFT code (142 atoms): 236 s on 60 vCPUs (Intel Xeon).", "r²SCAN+rVV10 single point of a slab in our DFT code, 2 runs (30 to 112 atoms): 38 to 224 s each on 16 vCPUs (Intel Xeon)."]}